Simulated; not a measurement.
{"series": "The size of a vacancy of Ga in crystals with a gap, at the charge -2", "what_changes": "the host", "about": "These values are gathered from the members' own records, and the series may have further members that aren't given here. A pair of members is compared in the methods that have both. The methods disagree on it if two put it in opposite orders, each by more than any stated margin, and it's otherwise too close to tell if one is within that margin. Signs are counted likewise. A percentage is null where the mean size is within the margin. Agreement between methods doesn't show that they're right.", "quantities": [{"quantity": "the relaxation volume with the Fermi level tied to the valence band's edge, in Å³", "methods_and_checks": ["Plane-wave PAW DFT, from supercells' stresses, with each method on its own lattice. Against measurements, and as a share of their mean size, HSE06 missed the volumes of 12 dopants in Si, Ge, GaAs and diamond by 20% on average, the pressure shifts of 16 levels in Si, Ge, GaAs and InP by 19%, and the traceless dipoles of 6 defects in Si and diamond by 26%, with every clear sign right. Most of those levels' shifts are largely the band's own. No other host was checked, and so no oxide or nitride."], "members": [{"member": "In0.5Ga0.5As ordered in (001) planes", "HSE06": -11.9, "DD-r²SCAN": -12.0, "r²SCAN": -14.1}, {"member": "zinc-blende GaAs", "HSE06": -13.1, "DD-r²SCAN": -12.5, "r²SCAN": -13.9}, {"member": "zinc-blende GaP", "HSE06": -10.4, "DD-r²SCAN": -9.9, "r²SCAN": -11.0}, {"member": "zinc-blende GaSb", "HSE06": -22.2, "DD-r²SCAN": -21.0, "r²SCAN": -22.1}], "agreement": {"margin": 0.7, "all methods": {"on_each_member's_sign": {"agree": 4, "disagree": 0}, "on_each_pair's_order": {"agree": 5, "disagree": 0, "too_close_to_tell": 1}}, "DD-r²SCAN against HSE06": {"on_each_member's_sign": {"agree": 4, "disagree": 0}, "on_each_pair's_order": {"agree": 5, "disagree": 0, "too_close_to_tell": 1}, "mean_difference": 0.55, "mean_absolute_difference_as_percent_of_the_mean_size": 4.2, "mean_absolute_difference_in_changes_between_members_as_percent_of_their_mean_size": 10.9}, "r²SCAN against HSE06": {"on_each_member's_sign": {"agree": 4, "disagree": 0}, "on_each_pair's_order": {"agree": 5, "disagree": 0, "too_close_to_tell": 1}, "mean_difference": -0.875, "mean_absolute_difference_as_percent_of_the_mean_size": 6.4, "mean_absolute_difference_in_changes_between_members_as_percent_of_their_mean_size": 19.4}}}]}